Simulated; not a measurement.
{"subject": "Diffusion of C along the Σ9 (221)[1-10] symmetric tilt boundary of Cu (fcc)", "series": ["Solutes and the host's own atoms diffusing along the Σ9 (221)[1-10] symmetric tilt boundary of Cu (fcc), in which the moving element changes", "Diffusion of C along grain boundaries of Cu (fcc), in which the boundary changes", "Diffusion of C along the Σ9 (221)[1-10] symmetric tilt boundary of metals, in which the host changes"], "method": "Plane-wave PAW r²SCAN in our DFT code, at a cutoff of 450 eV, with no spin–orbit coupling, zero-point energy, tunnelling or entropy. The periodic cell has 160 sites and one defect, 9.1 Å from its images. Its size is fixed, as are the atoms at its second boundary, 12.2 Å away. The perfect crystal's cell has 108 sites, and meshes that are about as dense. A learned potential proposed the defect's forms and the hops between them, some of several atoms at once, within about 4.5 Å of the boundary. An optimiser of ours then relaxed on r²SCAN's forces the forms that might be lowest, and the forms and saddles of the lowest routes, aiming at 0.03 eV/Å, on 5 k-points and with a Gaussian smearing of 0.25 eV. Those runs had no spin. Hops in which atoms pass from site to site in a ring round the cell were left out. Each relaxed hop was traced from end to end, in steps that move no atom by more than about 1 Å, so a short one may have no points but its ends and its top. No frequencies were calculated. Each energy is a single point on 31 k-points, with a search for lower electronic states, extrapolated from a smearing of 0.15 eV. There the program solves a few k-points and interpolates to the rest, and the search's trials take a coarser mesh. The other methods are such single points on r²SCAN's deciding structures, on 31 k-points, scaled to their own volume of Cu: PBEsol (390 eV, lengths × 0.9964) and RPBE (390 eV, lengths × 1.0269). Lengths, charges and moments are r²SCAN's. A route is a chain of hops that carries C on without end, at least partly along the named direction, and its migration barrier is its highest point over that defect's lowest form. Each activation energy counts from the lowest state in its own cell, so where the boundary binds the mover it can have a higher one than the crystal and still carry more. An activation energy adds the cost of forming that defect from the lowest state of C in the same cell, with the host's atoms taken from or given to the perfect crystal. C was made to travel only as an interstitial.", "known_errors": "In random cases without a gap, a second search, twice as hard and on another potential, changed the easiest direction's value by 0.03 eV on average (2% of the mean value), and by over 0.1 eV in 4 of 32, and the other direction's by 0.02 eV on average (1% of the mean value), and by over 0.1 eV in 3 of 32. In tests, mostly of metals' grain boundaries, a new search in a cell of about twice the area changed the easiest direction's value by 0.15 eV on average (8% of the mean value), and by over 0.1 eV in 7 of 12, and the other direction's by 0.13 eV on average (6% of the mean value), and by over 0.1 eV in 3 of 11. One ordered boundary or interface at 0 K isn't a real one, which is more disordered and has many routes.", "lab_check": "This sort missed its lab check, of activation energies in metals. Differences between guests in one metal were off by 0.41 eV, or 148% of their measured size. Differences between metals' self-diffusion were off by 0.50 eV, or 54% of their measured size. Most guests' measurements are of the triple product, which includes segregation, and were compared with the route's top over the guest in the perfect crystal. The median of three of our higher-energy boundaries stood for a polycrystal. Each was taken in its easiest direction, though a real polycrystal needs the harder ones too.", "clean_boundary": {"method": "r²SCAN", "crystal": "fcc", "sigma": 9, "disorientation_deg": 38.94, "energy_J_m2": 0.876, "excess_volume_A": 0.25, "work_of_separation_J_m2": 2.66, "roomiest_hole_radius_A": 1.96, "roomiest_hole_radius_in_the_bulk_A": 1.79, "repeat_in_coincidence_cells": 1, "found_by": "A search of 1,177 trials on interatomic potentials, ranked by the learned PET-MAD, varied the grains' slide, the boundary's number of atoms and its repeat, at the crystal's composition. r²SCAN relaxed the lowest candidates, and this is the lowest of those that ended soundly, or the simplest that ties with it."}, "in_the_perfect_crystal": [{"defect": "C on a site", "searched": {"PET-MAD": {"starts": 5, "forms": 1}, "r²SCAN": {"forms": 1}}, "forms": [{"form": "A", "C": {"neighbours_A": {"Cu": [1.89, 1.89, 1.89, 1.89, 2.04]}, "next_atom_beyond_those_A": 2.96, "Voronoi_volume_A3": 9.7, "from_the_nearest_Cu_site_A": 1.55, "Bader_charge_e": -0.89}, "over_the_lowest_form_eV": {"r²SCAN": 0.0}}], "lowest_form_over_the_lowest_state_of_C_here_eV": {"r²SCAN": 1.0, "PBEsol": 1.09, "RPBE": 0.93}}, {"defect": "C as an interstitial", "searched": {"PET-MAD": {"starts": 19, "forms": 1, "paths": 3}, "r²SCAN": {"forms": 1, "paths": 1}}, "forms": [{"form": "A", "C": {"neighbours_A": {"Cu": [1.9, 1.91, 1.91, 1.91, 1.91, 1.91]}, "next_atom_beyond_those_A": 3.13, "Voronoi_volume_A3": 6.9, "Bader_charge_e": -1.01}, "over_the_lowest_form_eV": {"r²SCAN": 0.0}}], "lowest_form_over_the_lowest_state_of_C_here_eV": {"r²SCAN": 0.0, "PBEsol": 0.0, "RPBE": 0.0}, "main_hops": [{"hop": 1, "between_forms": ["A", "A"], "atoms_that_move_A": [["C", 2.53]], "C_at_the_top": {"neighbours_A": {"Cu": [1.78, 1.78, 2.07, 2.07, 2.08, 2.08]}, "next_atom_beyond_those_A": 2.88, "Voronoi_volume_A3": 7.6, "Bader_charge_e": -0.94}, "top_over_its_two_ends_eV": {"r²SCAN": [1.16, 1.16]}, "top_over_the_lowest_form_eV": {"r²SCAN": 1.16}}], "lowest_route_in_any_direction": {"hops_in_a_repeat": 1, "repeat_A": 2.53, "highest_hop": 1, "migration_barrier_eV": {"r²SCAN": 1.16, "PBEsol": 1.2, "RPBE": 1.06}}}], "at_the_boundary": [{"defect": "C on a site", "searched": {"PET-MAD": {"starts": 23, "forms": 8}, "r²SCAN": {"forms": 1}}, "forms": [{"form": "A", "C": {"height_A": 0.08, "neighbours_A": {"Cu": [1.97, 1.98, 1.99, 2.06, 2.07, 2.22]}, "next_atom_beyond_those_A": 2.65, "Voronoi_volume_A3": 8.9, "from_the_nearest_Cu_site_A": 0.8, "Bader_charge_e": -0.94}, "host_atoms_well_off_their_sites": 1, "over_the_lowest_form_eV": {"r²SCAN": 0.0}}], "lowest_form_over_the_lowest_state_of_C_here_eV": {"r²SCAN": 0.65, "PBEsol": 0.68, "RPBE": 0.53}}, {"defect": "C as an interstitial", "searched": {"PET-MAD": {"starts": 74, "forms": 12, "paths": 130}, "r²SCAN": {"forms": 4, "paths": 5, "further_tops_looked_at": 10}}, "forms": [{"form": "A", "C": {"height_A": 0.47, "neighbours_A": {"Cu": [1.98, 2.04, 2.04, 2.14, 2.14, 2.15, 2.24, 2.25]}, "next_atom_beyond_those_A": 3.15, "Voronoi_volume_A3": 8.1, "Bader_charge_e": -1.01}, "over_the_lowest_form_eV": {"r²SCAN": 0.0}}, {"form": "B", "C": {"height_A": 2.02, "neighbours_A": {"Cu": [1.92, 1.92, 1.93, 1.94, 1.94, 1.95]}, "next_atom_beyond_those_A": 3.04, "Voronoi_volume_A3": 7.3, "Bader_charge_e": -0.99}, "over_the_lowest_form_eV": {"r²SCAN": 0.6}}, {"form": "C", "C": {"height_A": 1.64, "neighbours_A": {"Cu": [1.88, 1.88, 1.9, 1.9, 1.91, 1.91]}, "next_atom_beyond_those_A": 3.12, "Voronoi_volume_A3": 6.8, "Bader_charge_e": -1.02}, "over_the_lowest_form_eV": {"r²SCAN": 0.63}}, {"form": "D", "C": {"height_A": 1.12, "neighbours_A": {"Cu": [1.92, 1.93, 2.0, 2.03, 2.07, 2.08]}, "next_atom_beyond_those_A": 2.62, "Voronoi_volume_A3": 8.1, "Bader_charge_e": -0.96}, "host_atoms_well_off_their_sites": 2, "over_the_lowest_form_eV": {"r²SCAN": 1.08}}], "lowest_form_over_the_lowest_state_of_C_here_eV": {"r²SCAN": 0.0, "PBEsol": 0.0, "RPBE": 0.0}, "main_hops": [{"hop": 1, "between_forms": ["A", "A"], "atoms_that_move_A": [["C", 2.53]], "C_at_the_top": {"height_A": 0.59, "neighbours_A": {"Cu": [1.92, 1.93, 1.99, 2.01, 2.07]}, "next_atom_beyond_those_A": 2.35, "Voronoi_volume_A3": 8.8, "Bader_charge_e": -0.92}, "top_over_its_two_ends_eV": {"r²SCAN": [0.37, 0.37]}, "top_over_the_lowest_form_eV": {"r²SCAN": 0.37}}, {"hop": 2, "between_forms": ["B", "C"], "atoms_that_move_A": [["C", 2.54]], "C_at_the_top": {"height_A": 1.66, "neighbours_A": {"Cu": [1.89, 1.89, 1.95, 1.98]}, "next_atom_beyond_those_A": 2.23, "Voronoi_volume_A3": 8.1, "Bader_charge_e": -0.96}, "top_over_its_two_ends_eV": {"r²SCAN": [0.37, 0.35]}, "top_over_the_lowest_form_eV": {"r²SCAN": 0.98}}, {"hop": 3, "between_forms": ["A", "B"], "atoms_that_move_A": [["C", 2.59]], "C_at_the_top": {"height_A": 1.06, "neighbours_A": {"Cu": [1.85, 1.89, 1.9, 2.1, 2.14]}, "next_atom_beyond_those_A": 2.39, "Voronoi_volume_A3": 8.3, "Bader_charge_e": -0.94}, "top_over_its_two_ends_eV": {"r²SCAN": [1.12, 0.52]}, "top_over_the_lowest_form_eV": {"r²SCAN": 1.12}}, {"hop": 4, "between_forms": ["D", "C"], "atoms_that_move_A": [["Cu", 1.42], ["C", 1.18], ["Cu", 0.85]], "C_at_the_top": {"height_A": 1.37, "neighbours_A": {"Cu": [1.91, 1.91, 1.94, 1.94, 1.97, 2.22]}, "next_atom_beyond_those_A": 2.6, "Voronoi_volume_A3": 7.8, "Bader_charge_e": -0.97}, "top_over_its_two_ends_eV": {"r²SCAN": [0.09, 0.55]}, "top_over_the_lowest_form_eV": {"r²SCAN": 1.17}}, {"hop": 5, "between_forms": ["D", "A"], "atoms_that_move_A": [["C", 2.13], ["Cu", 1.51], ["Cu", 0.81]], "C_at_the_top": {"height_A": 0.93, "neighbours_A": {"Cu": [1.88, 1.91, 1.97, 2.0, 2.06]}, "next_atom_beyond_those_A": 2.43, "Voronoi_volume_A3": 8.7, "Bader_charge_e": -0.91}, "top_over_its_two_ends_eV": {"r²SCAN": [0.11, 1.19]}, "top_over_the_lowest_form_eV": {"r²SCAN": 1.19}}], "lowest_route_along_[1-10]": {"hops_in_a_repeat": 1, "repeat_A": {"[1-10]": 2.53, "[11-4]": 0.0}, "highest_hop": 1, "migration_barrier_eV": {"r²SCAN": 0.37, "PBEsol": 0.37, "RPBE": 0.28}}, "lowest_route_along_[11-4]": {"hops_in_a_repeat": 8, "repeat_A": {"[1-10]": 2.53, "[11-4]": 7.59}, "highest_hop": 5, "migration_barrier_eV": {"r²SCAN": 1.19, "PBEsol": 1.24, "RPBE": 0.98}}}], "result": {"in the perfect crystal": {"carried_in_r²SCAN_by": "C as an interstitial", "activation_energy_eV": {"r²SCAN": 1.16, "PBEsol": 1.2, "RPBE": 1.06}}, "along [1-10]": {"carried_in_r²SCAN_by": "C as an interstitial", "activation_energy_eV": {"r²SCAN": 0.37, "PBEsol": 0.37, "RPBE": 0.28}}, "along [11-4]": {"carried_in_r²SCAN_by": "C as an interstitial", "activation_energy_eV": {"r²SCAN": 1.19, "PBEsol": 1.24, "RPBE": 0.98}}, "segregation_energy_eV_negative_if_bound": {"r²SCAN": -0.7, "PBEsol": -0.75, "RPBE": -0.42}, "easiest_top_over_the_lowest_state_in_the_perfect_crystal_eV": {"r²SCAN": -0.34, "PBEsol": -0.37, "RPBE": -0.14}, "easiest_direction_less_the_perfect_crystal_eV": {"r²SCAN": -0.79, "PBEsol": -0.82, "RPBE": -0.78}, "agreement": "The methods agree on the sign. In r²SCAN, PBEsol and RPBE the activation energy is lower along the boundary. They span 0.04 eV, or 5% of the largest.", "with_the_segregation_energy_counted": {"about": "That difference plus the segregation energy is the change in the activation energy of the flux of C, while it's dilute and in equilibrium with the perfect crystal. A strongly bound one soon fills its sites, and then gains less.", "easiest_direction_less_the_perfect_crystal_eV": {"r²SCAN": -1.5, "PBEsol": -1.57, "RPBE": -1.2}, "agreement": "The methods agree on the sign. In r²SCAN, PBEsol and RPBE that flux has a lower activation energy along the boundary. They span 0.37 eV, or 24% of the largest."}, "second_code": "On the same structures and the relaxations' k-points, r²SCAN gives the easiest route a migration barrier of 0.34 eV in our DFT code and 0.35 eV in VASP, 1% apart.", "log10_rates": {"about": "The common logarithm of (kT/h) exp(−E/kT), per second, with that activation energy as E. The prefactor is assumed, and entropies and correlation are left out, so it may be off by a few powers of ten.", "at_100_C": {"easiest direction": {"r²SCAN": 7.9, "PBEsol": 7.9, "RPBE": 9.1, "spread": 1.2}, "perfect crystal": {"r²SCAN": -2.8, "PBEsol": -3.3, "RPBE": -1.4, "spread": 1.9}}, "at_400_C": {"easiest direction": {"r²SCAN": 10.4, "PBEsol": 10.4, "RPBE": 11.1, "spread": 0.7}, "perfect crystal": {"r²SCAN": 4.5, "PBEsol": 4.2, "RPBE": 5.2, "spread": 1.0}}}}, "structures": {"of": "C as an interstitial, at the boundary, relaxed in r²SCAN", "cell_A": [[5.0567, 7.5851, 0.0], [-5.0567, 7.5851, 0.0], [0.0, 0.0, 24.3459]], "boundary_at_z_A": 12.17, "symbols": "Cu Cu Cu Cu Cu Cu Cu Cu Cu Cu Cu Cu Cu Cu Cu Cu Cu Cu Cu Cu Cu Cu Cu Cu Cu Cu Cu Cu Cu Cu Cu Cu Cu Cu Cu Cu Cu Cu Cu Cu Cu Cu Cu Cu Cu Cu Cu Cu Cu Cu Cu Cu Cu Cu Cu Cu Cu Cu Cu Cu Cu Cu Cu Cu Cu Cu Cu Cu Cu Cu Cu Cu Cu Cu Cu Cu Cu Cu Cu Cu Cu Cu Cu Cu Cu Cu Cu Cu Cu Cu Cu Cu Cu Cu Cu Cu Cu Cu Cu Cu Cu Cu Cu Cu Cu Cu Cu Cu Cu Cu Cu Cu Cu Cu Cu Cu Cu Cu Cu Cu Cu Cu Cu Cu Cu Cu Cu Cu Cu Cu Cu Cu Cu Cu Cu Cu Cu Cu Cu Cu Cu Cu Cu Cu Cu Cu Cu Cu Cu Cu Cu Cu Cu Cu Cu Cu Cu Cu Cu Cu C", "lowest_form_A": [[-2.53, 8.45, 0.55], [-1.26, 10.5, 1.05], [-2.53, 12.67, 1.56], [-1.26, 8.88, 22.79], [-2.53, 14.29, 23.3], [-1.26, 12.24, 23.8], [0.0, 0.87, 0.55], [1.26, 2.92, 1.05], [0.0, 5.09, 1.56], [1.26, 1.3, 22.79], [0.0, 6.71, 23.3], [1.26, 4.66, 23.8], [0.0, 8.45, 0.55], [1.26, 10.5, 1.05], [0.0, 12.67, 1.56], [1.26, 8.88, 22.79], [0.0, 14.29, 23.3], [1.26, 12.24, 23.8], [2.53, 8.45, 0.55], [3.79, 10.5, 1.05], [2.53, 12.67, 1.56], [3.79, 8.88, 22.79], [2.53, 14.29, 23.3], [3.79, 12.24, 23.8], [-1.26, 14.73, 2.21], [-2.52, 9.26, 2.86], [-1.26, 11.39, 3.38], [-2.52, 13.49, 3.98], [-1.26, 7.99, 4.61], [-2.52, 10.12, 5.18], [-1.26, 12.23, 5.76], [-2.52, 14.32, 6.39], [-1.26, 8.84, 6.97], [-2.52, 10.97, 7.53], [-1.26, 13.06, 8.17], [-2.52, 15.14, 8.79], [-1.25, 9.7, 9.29], [-2.52, 11.82, 9.94], [-1.25, 13.86, 10.63], [-2.5, 8.48, 11.07], [-1.22, 10.54, 11.6], [-2.52, 14.32, 12.72], [-1.24, 12.28, 13.2], [-2.5, 10.02, 13.69], [-1.21, 8.01, 14.46], [-2.53, 13.48, 15.03], [-1.27, 11.34, 15.53], [-2.51, 9.27, 16.21], [-1.26, 14.75, 16.81], [-2.53, 12.62, 17.36], [-1.26, 10.52, 17.96], [-2.52, 8.43, 18.59], [-1.26, 13.9, 19.16], [-2.52, 11.78, 19.73], [-1.26, 9.69, 20.37], [-2.53, 7.6, 20.97], [-1.26, 13.05, 21.49], [-2.53, 10.93, 22.13], [1.26, 7.14, 2.21], [0.0, 1.67, 2.86], [1.27, 3.81, 3.38], [0.0, 5.9, 3.98], [1.27, 0.4, 4.61], [0.0, 2.53, 5.18], [1.27, 4.65, 5.76], [0.0, 6.73, 6.39], [1.27, 1.25, 6.96], [0.0, 3.39, 7.53], [1.27, 5.48, 8.17], [0.01, 7.56, 8.79], [1.27, 2.12, 9.26], [0.01, 4.24, 9.94], [1.28, 6.27, 10.63], [-0.0, 0.89, 11.07], [1.27, 2.93, 11.59], [0.01, 6.73, 12.72], [1.27, 4.67, 13.21], [-0.01, 2.44, 13.69], [1.27, 0.43, 14.52], [0.01, 5.89, 15.03], [1.27, 3.75, 15.54], [-0.0, 1.68, 16.2], [1.27, 7.17, 16.8], [0.0, 5.04, 17.36], [1.27, 2.94, 17.96], [0.0, 0.85, 18.59], [1.27, 6.32, 19.16], [0.0, 4.2, 19.73], [1.26, 2.11, 20.37], [0.0, 0.01, 20.97], [1.27, 5.46, 21.49], [0.0, 3.35, 22.13], [1.26, 14.73, 2.21], [0.0, 9.26, 2.86], [1.27, 11.39, 3.38], [0.0, 13.48, 3.98], [1.27, 7.99, 4.62], [0.01, 10.12, 5.18], [1.27, 12.23, 5.76], [0.0, 14.31, 6.38], [1.27, 8.83, 6.98], [0.01, 10.97, 7.53], [1.27, 13.06, 8.16], [0.0, 15.14, 8.77], [1.27, 9.7, 9.3], [0.01, 11.82, 9.93], [1.28, 13.84, 10.61], [0.02, 8.46, 11.11], [1.27, 10.52, 11.62], [0.0, 14.39, 12.75], [1.27, 12.3, 13.2], [0.02, 10.1, 13.73], [1.27, 8.04, 14.4], [0.0, 13.48, 15.05], [1.27, 11.36, 15.56], [0.01, 9.28, 16.18], [1.27, 14.75, 16.83], [-0.0, 12.62, 17.37], [1.27, 10.52, 17.96], [0.0, 8.43, 18.58], [1.27, 13.9, 19.16], [0.0, 11.78, 19.74], [1.26, 9.69, 20.36], [0.0, 7.6, 20.96], [1.26, 13.05, 21.5], [0.0, 10.93, 22.14], [3.79, 14.73, 2.21], [2.53, 9.26, 2.86], [3.79, 11.39, 3.38], [2.53, 13.48, 3.98], [3.8, 7.99, 4.61], [2.53, 10.12, 5.18], [3.8, 12.23, 5.76], [2.53, 14.31, 6.38], [3.8, 8.84, 6.97], [2.53, 10.97, 7.54], [3.8, 13.06, 8.17], [2.54, 15.14, 8.77], [3.8, 9.7, 9.29], [2.54, 11.82, 9.93], [3.8, 13.86, 10.63], [2.54, 8.46, 11.11], [3.77, 10.54, 11.6], [2.54, 14.39, 12.75], [3.79, 12.28, 13.2], [2.53, 10.1, 13.73], [3.76, 8.02, 14.46], [2.54, 13.48, 15.05], [3.81, 11.34, 15.54], [2.53, 9.28, 16.18], [3.8, 14.75, 16.81], [2.54, 12.62, 17.37], [3.79, 10.52, 17.96], [2.53, 8.43, 18.58], [3.8, 13.9, 19.16], [2.53, 11.78, 19.74], [3.79, 9.69, 20.37], [2.53, 7.6, 20.96], [3.79, 13.05, 21.49], [2.53, 10.93, 22.14], [1.28, 1.07, 12.65]], "top_of_the_easiest_route_A": [[-2.53, 8.45, 0.55], [-1.26, 10.5, 1.05], [-2.53, 12.67, 1.56], [-1.26, 8.88, 22.79], [-2.53, 14.29, 23.3], [-1.26, 12.24, 23.8], [0.0, 0.87, 0.55], [1.26, 2.92, 1.05], [0.0, 5.09, 1.56], [1.26, 1.3, 22.79], [0.0, 6.71, 23.3], [1.26, 4.66, 23.8], [0.0, 8.45, 0.55], [1.26, 10.5, 1.05], [0.0, 12.67, 1.56], [1.26, 8.88, 22.79], [0.0, 14.29, 23.3], [1.26, 12.24, 23.8], [2.53, 8.45, 0.55], [3.79, 10.5, 1.05], [2.53, 12.67, 1.56], [3.79, 8.88, 22.79], [2.53, 14.29, 23.3], [3.79, 12.24, 23.8], [-1.26, 14.72, 2.21], [-2.52, 9.24, 2.85], [-1.25, 11.38, 3.38], [-2.52, 13.46, 3.99], [-1.25, 7.96, 4.61], [-2.51, 10.09, 5.18], [-1.25, 12.19, 5.77], [-2.51, 14.27, 6.4], [-1.24, 8.79, 6.95], [-2.5, 10.92, 7.54], [-1.24, 12.99, 8.2], [-2.5, 15.09, 8.77], [-1.22, 9.65, 9.27], [-2.5, 11.73, 10.0], [-1.24, 13.8, 10.63], [-2.44, 8.35, 10.93], [-1.21, 10.38, 11.68], [-2.54, 14.34, 12.72], [-1.26, 12.28, 13.16], [-2.49, 10.26, 13.88], [-1.28, 8.12, 14.35], [-2.54, 13.51, 15.01], [-1.25, 11.44, 15.6], [-2.54, 9.33, 16.22], [-1.27, 14.79, 16.79], [-2.53, 12.68, 17.38], [-1.26, 10.56, 17.97], [-2.53, 8.46, 18.58], [-1.27, 13.94, 19.16], [-2.53, 11.81, 19.74], [-1.27, 9.71, 20.36], [-2.53, 7.62, 20.96], [-1.26, 13.07, 21.49], [-2.53, 10.94, 22.13], [1.27, 7.13, 2.21], [0.01, 1.66, 2.86], [1.27, 3.79, 3.38], [0.01, 5.88, 3.98], [1.28, 0.38, 4.61], [0.02, 2.5, 5.18], [1.28, 4.61, 5.77], [0.02, 6.68, 6.4], [1.29, 1.21, 6.96], [0.03, 3.34, 7.54], [1.29, 5.41, 8.2], [0.02, 7.5, 8.76], [1.3, 2.07, 9.28], [0.06, 4.14, 10.01], [1.3, 6.21, 10.63], [0.02, 0.79, 11.03], [1.32, 2.74, 11.7], [0.0, 6.74, 12.7], [1.24, 4.69, 13.13], [-0.03, 2.59, 13.8], [1.24, 0.51, 14.4], [-0.02, 5.95, 15.0], [1.24, 3.86, 15.6], [-0.01, 1.73, 16.19], [1.26, 7.2, 16.78], [-0.02, 5.1, 17.37], [1.25, 2.98, 17.97], [-0.01, 0.88, 18.58], [1.26, 6.36, 19.16], [-0.01, 4.23, 19.73], [1.26, 2.13, 20.36], [-0.0, 0.04, 20.97], [1.26, 5.48, 21.49], [-0.0, 3.36, 22.13], [1.27, 14.72, 2.21], [0.01, 9.24, 2.86], [1.27, 11.37, 3.38], [0.01, 13.46, 3.98], [1.28, 7.96, 4.62], [0.02, 10.09, 5.18], [1.28, 12.18, 5.76], [0.02, 14.26, 6.39], [1.28, 8.79, 6.97], [0.03, 10.92, 7.53], [1.29, 12.98, 8.18], [0.03, 15.08, 8.75], [1.3, 9.66, 9.29], [0.02, 11.73, 9.98], [1.28, 13.76, 10.6], [0.09, 8.39, 11.03], [1.3, 10.44, 11.65], [-0.04, 14.33, 12.72], [1.26, 12.29, 13.16], [0.05, 10.18, 13.8], [1.25, 8.07, 14.39], [0.0, 13.54, 15.02], [1.27, 11.42, 15.58], [-0.01, 9.31, 16.17], [1.25, 14.8, 16.79], [0.0, 12.68, 17.38], [1.26, 10.56, 17.95], [-0.0, 8.46, 18.57], [1.26, 13.94, 19.16], [0.0, 11.81, 19.74], [1.26, 9.71, 20.36], [-0.0, 7.62, 20.96], [1.26, 13.06, 21.49], [0.0, 10.94, 22.13], [3.8, 14.72, 2.21], [2.54, 9.24, 2.86], [3.8, 11.37, 3.38], [2.54, 13.46, 3.97], [3.81, 7.96, 4.62], [2.54, 10.08, 5.18], [3.81, 12.18, 5.76], [2.55, 14.25, 6.37], [3.82, 8.79, 6.97], [2.56, 10.92, 7.53], [3.83, 12.98, 8.19], [2.56, 15.07, 8.7], [3.83, 9.65, 9.29], [2.57, 11.74, 9.96], [3.83, 13.77, 10.61], [2.58, 8.41, 11.07], [3.84, 10.43, 11.65], [2.52, 14.36, 12.7], [3.76, 12.29, 13.15], [2.54, 10.13, 13.76], [3.77, 8.06, 14.41], [2.52, 13.53, 15.01], [3.78, 11.42, 15.57], [2.52, 9.31, 16.17], [3.78, 14.8, 16.77], [2.52, 12.68, 17.37], [3.78, 10.56, 17.95], [2.52, 8.46, 18.57], [3.79, 13.95, 19.16], [2.52, 11.81, 19.73], [3.79, 9.71, 20.36], [2.53, 7.62, 20.96], [3.79, 13.06, 21.49], [2.53, 10.94, 22.13], [2.16, 1.17, 12.76]]}, "run_times": ["search for forms and paths on the learned potential PET-MAD, 12 runs (108 to 161 atoms): 2 to 508 s each on 8 vCPUs (AMD EPYC, Intel Xeon).", "search for forms and paths on the learned potential PET-MAD (161 atoms): 3,702 s on 16 vCPUs (AMD EPYC).", "force constants on the learned potential PET-MAD, from which DFT's optimiser starts, 10 runs (160 to 161 atoms): 47 to 83 s each on 8 vCPUs (AMD EPYC, Intel Xeon).", "r²SCAN relaxations of forms, paths and saddles in our DFT code, 11 runs (160 to 161 atoms): 11 to 51 s each on one H100.", "r²SCAN single point, with a search for lower electronic states, in our DFT code, 3 runs (108 to 160 atoms): 371 to 1,495 s each on 16 vCPUs (AMD EPYC, AMD EPYC 9755).", "PBEsol stresses of the perfect crystal, for its lattice, in our DFT code (1 atoms): 4 s on 16 vCPUs (AMD EPYC).", "PBEsol single point, with a search for lower electronic states, in our DFT code (160 atoms): 908 s on 16 vCPUs (AMD EPYC 9755).", "RPBE stresses of the perfect crystal, for its lattice, in our DFT code (1 atoms): 5 s on 16 vCPUs (AMD EPYC).", "RPBE single point, with a search for lower electronic states, in our DFT code (160 atoms): 401 s on 16 vCPUs (AMD EPYC).", "r²SCAN relaxations of forms, paths and saddles in our DFT code (161 atoms): 1,541 s on 16 vCPUs (AMD EPYC 9755).", "r²SCAN single point, with a search for lower electronic states, in our DFT code, 12 runs (108 to 161 atoms): 36 to 69 s each on one H100.", "PBEsol single point, with a search for lower electronic states, in our DFT code, 4 runs (161 atoms): 27 to 28 s each on one H100.", "RPBE single point, with a search for lower electronic states, in our DFT code, 4 runs (161 atoms): 27 to 32 s each on one H100.", "PBEsol single point, with a search for lower electronic states, in our DFT code (160 atoms): 28 s on one H200.", "RPBE single point, with a search for lower electronic states, in our DFT code (160 atoms): 31 s on one H200.", "r²SCAN relaxations of forms, paths and saddles in our DFT code, 3 runs (108 to 109 atoms): 204 to 756 s each on 8 vCPUs (AMD EPYC, Intel Xeon).", "PBEsol single point, with a search for lower electronic states, in our DFT code, 4 runs (108 to 109 atoms): 364 to 705 s each on 8 vCPUs (AMD EPYC, AMD EPYC 9755, Intel Xeon).", "RPBE single point, with a search for lower electronic states, in our DFT code, 4 runs (108 to 109 atoms): 389 to 786 s each on 8 vCPUs (AMD EPYC, AMD EPYC 9755)."]}